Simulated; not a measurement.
{"formula": "FrRbBr2", "space_group": "R-3m", "property": "orbital make-up of the electronic states", "method": {"name": "r²SCAN+rVV10, with Löwdin's projections of the states", "program": "our DFT code", "known_error": "In our tests on 61 crystals, our DFT code and VASP agreed within 0.05 eV on a centre and 1 point on a share nine times in ten, but another choice of orbitals often changes a share by 10 to 60% of itself, and typically moves a centre by 0.1 eV, or by 0.3 for an early metal's d and 0.7 for a metal's p."}, "notes": ["Our DFT code projects the states on free atoms' orbitals, made orthogonal by Löwdin's method, and our own script averages over energy, so counts and shares are approximate.", "A shell's centre is the mean energy of the middle 80% of its filled states, over all its element's atoms, and its marks are the means around their 10% and 90% points. Its count includes its share of the bonds, so a formally empty shell has one too.", "Energies are from the valence-band top, and states are counted down to −17 eV. A shell may have gaps between its marks, so its centre is a mean and needn't be a level. Weight in a distant band can pull a mark far out, and the centre too.", "The shares of the highest filled and the lowest empty state are means over any states that are degenerate with them. Those within 0.3 eV can differ, since a flatter band nearby can outweigh that state.", "These states are calculated without spin–orbit coupling, which would split Br 4p and Rb 4p.", "The remaining notes are on the crystal's structure and ground state.", "Rough estimates, from structures that learned potentials relaxed, put some other structures of this formula higher, and DFT didn't calculate them.", "Nearly all the compounds of Fr from which the hull is built are copies of like elements' compounds, so a missing competing phase is likelier than usual.", "The gap of a halide in r²SCAN+rVV10 is typically 25 to 35% too narrow, by our tests.", "With spin–orbit coupling a gap in r²SCAN+rVV10 is usually too narrow, so it needn't be nearer the real one than the gap without."], "caution": "Some of these results are doubtful; see the notes after them.", "values": {"filled_shells": {"Rb 4p": {"electrons_per_atom": 6.0, "centre_eV": -8.7, "lower_mark_eV": -8.8, "upper_mark_eV": -8.7}, "Br 4p": {"electrons_per_atom": 5.8, "centre_eV": -0.32, "lower_mark_eV": -0.7, "upper_mark_eV": -0.1}}, "shares_within_0.3_eV_of_the_valence_band_top_percent": {"Br 4p": 96, "the rest": 4}, "shares_within_0.3_eV_of_the_conduction_band_bottom_percent": {"Br 4p": 2, "the rest": 98}, "shares_of_the_highest_filled_state_percent": {"Br 4p": 97, "the rest": 3}, "shares_of_the_lowest_empty_state_percent": {"Br 4p": 1, "the rest": 99}}, "structure": {"cell": {"a": 4.989, "c": 24.927}, "sites": [["Fr", "3a", 0, 0, 0], ["Rb", "3b", 0, 0, 0.5], ["Br", "6c", 0, 0, 0.2426]], "relaxed_in": "r²SCAN+rVV10", "starting_structure": "a guess, made by putting other elements into another crystal's structure, with its cell estimated from like compounds, by learned potentials and a fit to DFT's volumes"}, "ground_state": {"method": "r²SCAN+rVV10", "program": "our DFT code", "energy_above_hull_meV_per_atom": 34, "magnetic_order": "none"}, "notes_on_the_results": {"notes": ["The highest energy at which Rb 4p holds most of the states is −8.66 eV, and the next band begins 3.10 eV above that.", "The rest of the states lies in shells that aren't named, such as most elements' outer s, or in no orbital, as between the atoms. At the conduction-band bottom it is so large that the named shells are a poor description. Most metals' empty p shells aren't projected on, so their neighbours' counts and shares take in part of that weight."]}, "run_times": {"this_property": ["Our DFT code, r²SCAN+rVV10 single point with density of states (4 atoms, 6×6×6 k-mesh, 13×13×13 k-mesh for the density of states): 8 s on 16 vCPUs (AMD EPYC)."]}}